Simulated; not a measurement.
{"formula": "HfV2Mo", "space_group": "Immm", "property": "orbital make-up of the electronic states", "method": {"name": "r²SCAN, with Löwdin's projections of the states", "program": "our DFT code", "known_error": "In our tests on 61 crystals, our DFT code and VASP agreed within 0.05 eV on a centre and 1 point on a share nine times in ten, but another choice of orbitals often changes a share by 10 to 60% of itself, and typically moves a centre by 0.1 eV, or by 0.3 for an early metal's d and 0.7 for a metal's p."}, "notes": ["Our DFT code projects the states on free atoms' orbitals, made orthogonal by Löwdin's method, and our own script averages over energy, so counts and shares are approximate.", "A shell's centre is the mean energy of the middle 80% of its filled states, over all its element's atoms, and its marks are the means around their 10% and 90% points. Its count includes its share of the bonds, so a formally empty shell has one too.", "Energies are from the Fermi level, and states are counted down to −17 eV. A shell may have gaps between its marks, so its centre is a mean and needn't be a level. Weight in a distant band can pull a mark far out, and the centre too.", "Densities of states are of both spins, and are converged to about 5%, except beside narrow peaks and in dips. Those at the Fermi level are averaged over about 0.1 eV, so beside a steep edge they take in its tail.", "The rest of the states lies in shells that aren't named, such as most elements' outer s, or in no orbital, as between the atoms. Most metals' empty p shells aren't projected on, so their neighbours' counts and shares take in part of that weight.", "These states are calculated without spin–orbit coupling, which would split Hf 5d.", "The remaining notes are on the crystal's structure and ground state.", "r²SCAN can give a metal moments that are too large, or that the real one lacks, and can choose the wrong order."], "values": {"filled_shells": {"Hf 5d": {"electrons_per_atom": 3.1, "centre_eV": -1.87, "lower_mark_eV": -3.5, "upper_mark_eV": -0.4}, "V 3d": {"electrons_per_atom": 3.8, "centre_eV": -1.32, "lower_mark_eV": -2.9, "upper_mark_eV": -0.3}, "Mo 4d": {"electrons_per_atom": 5.5, "centre_eV": -1.91, "lower_mark_eV": -3.4, "upper_mark_eV": -0.6}}, "states_at_the_fermi_level_per_eV_per_atom": 1.02, "mean_states_per_eV_per_atom_in_ranges_from_the_fermi_level": {"−1.5 to 0 eV": 1.5, "−0.3 to 0 eV": 1.24, "0 to 0.3 eV": 0.94, "0 to 1.5 eV": 0.69}, "shares_at_the_fermi_level_percent": {"V 3d": 62, "Hf 5d": 13, "Mo 4d": 12, "the rest": 13}, "states_at_the_fermi_level_per_eV_per_atom_of_its_element": {"Hf 5d": 0.52, "V 3d": 1.27, "Mo 4d": 0.48}}, "structure": {"cell": {"a": 3.2, "b": 4.633, "c": 8.861}, "sites": [["Hf", "2a", 0, 0, 0], ["V", "4j", 0.5, 0, 0.2716], ["Mo", "2c", 0.5, 0.5, 0]], "relaxed_in": "r²SCAN", "starting_structure": "a guess, made by putting other elements into a structure that a learned potential had relaxed, and scaling its cell"}, "ground_state": {"method": "r²SCAN", "program": "our DFT code", "energy_above_hull_meV_per_atom": 148, "magnetic_order": "antiferromagnetic"}, "notes_on_the_results": {"notes": ["Within 1.5 eV of the Fermi level the density of states, per eV and atom and averaged over about 0.1 eV, is highest (1.77) at −1.20 eV. It stays above half of that from −1.88 to +0.23 eV, which reaches beyond those 1.5 eV. Within 1.5 eV of the Fermi level it is lowest (0.52) at +1.30 eV."]}, "run_times": {"this_property": ["Our DFT code, r²SCAN single point with density of states (8 atoms, 352 k-points, 2,352-point k-mesh for the density of states, spin-polarised): 70 s on 16 vCPUs (AMD EPYC)."]}}